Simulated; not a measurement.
{"subject": "Diffusion of Ru along the Σ3 (111)[1-10] symmetric tilt boundary of Ir (fcc)", "series": ["Solutes and the host's own atoms diffusing along the Σ3 (111)[1-10] symmetric tilt boundary of Ir (fcc), in which the moving element changes", "Diffusion of Ru along grain boundaries of Ir (fcc), in which the boundary changes", "Diffusion of Ru along the Σ3 (111)[1-10] symmetric tilt boundary of metals, in which the host changes"], "method": "Plane-wave PAW r²SCAN, at a cutoff of 570 eV, with no spin–orbit coupling, zero-point energy, tunnelling or entropy. The periodic cell has 144 sites and one defect, 9.4 Å from its images. Its size is fixed, as are the atoms at its second boundary, 13.3 Å away. The perfect crystal's cell has 108 sites, and meshes that are about as dense. A learned potential proposed the defect's forms and the hops between them, some of several atoms at once, within about 4.5 Å of the boundary. An optimiser of ours then relaxed on r²SCAN's forces the forms that might be lowest, and the forms and saddles of the lowest routes, aiming at 0.03 eV/Å, on 6 k-points and with a Gaussian smearing of 0.25 eV. Those runs had no spin. Hops in which atoms pass from site to site in a ring round the cell were left out. Each relaxed hop was traced from end to end, in steps that move no atom by more than about 1 Å, so a short one may have no points but its ends and its top. No frequencies were calculated. Each energy is a single point on 30 k-points, with a search for lower electronic states, extrapolated from a smearing of 0.15 eV. There the program solves a few k-points and interpolates to the rest, and the search's trials take a coarser mesh. The other methods are such single points on r²SCAN's deciding structures, on 30 k-points, scaled to their own volume of Ir: PBEsol (360 eV, lengths × 0.9959) and RPBE (360 eV, lengths × 1.011). Lengths, charges and moments are r²SCAN's. A route is a chain of hops that carries Ru on without end, at least partly along the named direction, and its migration barrier is its highest point over that defect's lowest form. A guest and its vacancy or extra atom travel together, within about half the cell's width, so routes on which they part are left out. Each activation energy counts from the lowest state in its own cell, so where the boundary binds the mover it can have a higher one than the crystal and still carry more. An activation energy adds the cost of forming that defect from the lowest state of Ru in the same cell, with the host's atoms taken from or given to the perfect crystal.", "known_errors": "In random cases without a gap, a second search, twice as hard and on another potential, changed the easiest direction's value by 0.03 eV on average (2% of the mean value), and by over 0.1 eV in 4 of 32, and the other direction's by 0.02 eV on average (1% of the mean value), and by over 0.1 eV in 3 of 32. In tests, mostly of metals' grain boundaries, a new search in a cell of about twice the area changed the easiest direction's value by 0.15 eV on average (8% of the mean value), and by over 0.1 eV in 7 of 12, and the other direction's by 0.13 eV on average (6% of the mean value), and by over 0.1 eV in 3 of 11. One ordered boundary or interface at 0 K isn't a real one, which is more disordered and has many routes.", "lab_check": "This sort missed its lab check, of activation energies in metals. Differences between guests in one metal were off by 0.41 eV, or 148% of their measured size. Differences between metals' self-diffusion were off by 0.50 eV, or 54% of their measured size. Most guests' measurements are of the triple product, which includes segregation, and were compared with the route's top over the guest in the perfect crystal. The median of three of our higher-energy boundaries stood for a polycrystal. Each was taken in its easiest direction, though a real polycrystal needs the harder ones too.", "clean_boundary": {"method": "r²SCAN", "crystal": "fcc", "sigma": 3, "disorientation_deg": 60.0, "excess_volume_A": 0.0, "work_of_separation_J_m2": 4.87, "roomiest_hole_radius_A": 1.93, "roomiest_hole_radius_in_the_bulk_A": 1.92, "repeat_in_coincidence_cells": 1, "found_by": "A search of 3,887 trials on interatomic potentials, ranked by the learned PET-MAD, varied the grains' slide, the boundary's number of atoms and its repeat, at the crystal's composition. r²SCAN relaxed the lowest candidates, and this is the lowest of those that ended soundly, or the simplest that ties with it."}, "doubts": ["Some of these results are doubtful; see the notes after them."], "in_the_perfect_crystal": [{"defect": "Ru on a site", "searched": {"PET-MAD": {"starts": 5, "forms": 1}, "r²SCAN": {"forms": 1}}, "forms": [{"form": "A", "Ru": {"neighbours_A": {"Ir": [2.71, 2.71, 2.71, 2.71, 2.71, 2.71, 2.71, 2.71, 2.71, 2.71, 2.71, 2.71]}, "next_atom_beyond_those_A": 3.84, "Voronoi_volume_A3": 14.0, "from_the_nearest_Ir_site_A": 0.0, "Bader_charge_e": 0.38}, "over_the_lowest_form_eV": {"r²SCAN": 0.0}}], "lowest_form_over_the_lowest_state_of_Ru_here_eV": {"r²SCAN": 0.0, "PBEsol": 0.0, "RPBE": 0.0}}, {"defect": "Ru in place of Ir, with one Ir vacancy", "searched": {"PET-MAD": {"starts": 20, "forms": 5, "paths": 9}, "r²SCAN": {"forms": 5, "paths": 2}}, "forms": [{"form": "A", "Ru": {"neighbours_A": {"Ir": [2.7, 2.7, 2.7, 2.7, 2.71, 2.71, 2.72, 2.72, 2.72, 2.72, 2.73, 2.73]}, "next_atom_beyond_those_A": 3.83, "Voronoi_volume_A3": 14.1, "from_the_nearest_Ir_site_A": 0.02, "Bader_charge_e": 0.4}, "emptiest_Ir_site_before_it_was_emptied": {"neighbours_A": {"Ir": [2.72, 2.72, 2.72, 2.72, 2.72, 2.72, 2.72, 2.72, 2.72, 2.72, 2.72, 2.72]}, "next_atom_beyond_those_A": 3.84, "Voronoi_volume_A3": 14.2}, "nearest_atom_to_that_site_now_A": 2.68, "Ru_to_that_A": 5.42, "over_the_lowest_form_eV": {"r²SCAN": 0.0}}, {"form": "B", "Ru": {"neighbours_A": {"Ir": [2.71, 2.71, 2.71, 2.71, 2.71, 2.71, 2.71, 2.71, 2.71, 2.71, 2.73, 2.73]}, "next_atom_beyond_those_A": 3.84, "Voronoi_volume_A3": 14.1, "from_the_nearest_Ir_site_A": 0.0, "Bader_charge_e": 0.38}, "emptiest_Ir_site_before_it_was_emptied": {"neighbours_A": {"Ir": [2.72, 2.72, 2.72, 2.72, 2.72, 2.72, 2.72, 2.72, 2.72, 2.72, 2.72, 2.72]}, "next_atom_beyond_those_A": 3.84, "Voronoi_volume_A3": 14.2}, "nearest_atom_to_that_site_now_A": 2.68, "Ru_to_that_A": 6.08, "over_the_lowest_form_eV": {"r²SCAN": 0.03}}, {"form": "C", "Ru": {"neighbours_A": {"Ir": [2.67, 2.68, 2.68, 2.68, 2.69, 2.69, 2.7, 2.72, 2.72, 2.72, 2.72]}, "next_atom_beyond_those_A": 3.8, "Voronoi_volume_A3": 14.9, "from_the_nearest_Ir_site_A": 0.02, "Bader_charge_e": 0.39}, "emptiest_Ir_site_before_it_was_emptied": {"neighbours_A": {"Ir": [2.72, 2.72, 2.72, 2.72, 2.72, 2.72, 2.72, 2.72, 2.72, 2.72, 2.72, 2.72]}, "next_atom_beyond_those_A": 3.84, "Voronoi_volume_A3": 14.2}, "nearest_atom_to_that_site_now_A": 2.67, "Ru_to_that_A": 2.7, "over_the_lowest_form_eV": {"r²SCAN": 0.14}}], "lowest_form_over_the_lowest_state_of_Ru_here_eV": {"r²SCAN": 1.66, "PBEsol": 1.9, "RPBE": 1.57}, "main_hops": [{"hop": 1, "between_forms": ["C", "C"], "atoms_that_move_A": [["Ru", 2.68]], "Ru_at_the_top": {"neighbours_A": {"Ir": [2.47, 2.47, 2.47, 2.47, 2.92, 2.92, 2.93, 2.93]}, "next_atom_beyond_those_A": 3.58, "Voronoi_volume_A3": 17.6, "Bader_charge_e": 0.53, "moment_muB": 1.6}, "top_over_its_two_ends_eV": {"r²SCAN": [2.61, 2.61]}, "top_over_the_lowest_form_eV": {"r²SCAN": 2.76}}], "lowest_route_in_any_direction": {"hops_in_a_repeat": 4, "repeat_A": 2.72, "highest_hop": 1, "migration_barrier_eV": {"r²SCAN": 2.76, "PBEsol": 3.0, "RPBE": 2.68}}}, {"defect": "Ru as an interstitial, or on a site beside an interstitial Ir atom", "not_calculated": "The learned potential put this defect's forms, and any routes that it found, over 1 eV above another's."}], "at_the_boundary": [{"defect": "Ru on a site", "searched": {"PET-MAD": {"starts": 15, "forms": 3}, "r²SCAN": {"forms": 3}}, "forms": [{"form": "A", "Ru": {"height_A": 0.0, "neighbours_A": {"Ir": [2.71, 2.71, 2.71, 2.71, 2.71, 2.71, 2.71, 2.71, 2.71, 2.71, 2.71, 2.71]}, "next_atom_beyond_those_A": 3.85, "Voronoi_volume_A3": 14.1, "from_the_nearest_Ir_site_A": 0.0, "Bader_charge_e": 0.36}, "over_the_lowest_form_eV": {"r²SCAN": 0.0}}, {"form": "B", "Ru": {"height_A": 4.44, "neighbours_A": {"Ir": [2.69, 2.7, 2.7, 2.71, 2.71, 2.71, 2.71, 2.71, 2.71, 2.71, 2.71, 2.71]}, "next_atom_beyond_those_A": 3.83, "Voronoi_volume_A3": 14.0, "from_the_nearest_Ir_site_A": 0.0, "Bader_charge_e": 0.38}, "over_the_lowest_form_eV": {"r²SCAN": 0.03}}], "lowest_form_over_the_lowest_state_of_Ru_here_eV": {"r²SCAN": 0.0, "PBEsol": 0.0, "RPBE": 0.0}}, {"defect": "Ru in place of Ir, with one Ir vacancy", "searched": {"PET-MAD": {"starts": 59, "forms": 27, "paths": 44}, "r²SCAN": {"forms": 5, "paths": 3}}, "forms": [{"form": "A", "Ru": {"height_A": 0.0, "neighbours_A": {"Ir": [2.7, 2.7, 2.7, 2.7, 2.7, 2.7, 2.71, 2.71, 2.71, 2.74, 2.75, 2.75]}, "next_atom_beyond_those_A": 3.85, "Voronoi_volume_A3": 14.2, "from_the_nearest_Ir_site_A": 0.0, "Bader_charge_e": 0.39}, "emptiest_Ir_site_before_it_was_emptied": {"height_A": 0.0, "neighbours_A": {"Ir": [2.72, 2.72, 2.72, 2.72, 2.72, 2.72, 2.73, 2.73, 2.73, 2.73, 2.73, 2.73]}, "next_atom_beyond_those_A": 3.85, "Voronoi_volume_A3": 14.3}, "nearest_atom_to_that_site_now_A": 2.68, "Ru_to_that_A": 5.44, "over_the_lowest_form_eV": {"r²SCAN": 0.0}}, {"form": "B", "Ru": {"height_A": 0.0, "neighbours_A": {"Ir": [2.67, 2.68, 2.68, 2.68, 2.68, 2.69, 2.71, 2.71, 2.72, 2.72, 2.73]}, "next_atom_beyond_those_A": 3.79, "Voronoi_volume_A3": 15.0, "from_the_nearest_Ir_site_A": 0.02, "Bader_charge_e": 0.37}, "emptiest_Ir_site_before_it_was_emptied": {"height_A": 0.0, "neighbours_A": {"Ir": [2.72, 2.72, 2.72, 2.72, 2.72, 2.72, 2.73, 2.73, 2.73, 2.73, 2.73, 2.73]}, "next_atom_beyond_those_A": 3.85, "Voronoi_volume_A3": 14.3}, "nearest_atom_to_that_site_now_A": 2.67, "Ru_to_that_A": 2.7, "over_the_lowest_form_eV": {"r²SCAN": 0.14}}], "lowest_form_over_the_lowest_state_of_Ru_here_eV": {"r²SCAN": 1.33, "PBEsol": 1.58, "RPBE": 1.28}, "main_hops": [{"hop": 1, "between_forms": ["B", "B"], "atoms_that_move_A": [["Ru", 2.68]], "Ru_at_the_top": {"height_A": 0.0, "neighbours_A": {"Ir": [2.39, 2.48, 2.48, 2.54, 2.85, 2.85, 2.86, 2.86]}, "next_atom_beyond_those_A": 3.48, "Voronoi_volume_A3": 17.3, "Bader_charge_e": 0.49, "moment_muB": 1.28}, "top_over_its_two_ends_eV": {"r²SCAN": [2.23, 2.23]}, "top_over_the_lowest_form_eV": {"r²SCAN": 2.37}}, {"hop": 2, "between_forms": ["B", "B"], "atoms_that_move_A": [["Ir", 2.64]], "Ir_at_the_top": {"height_A": 0.0, "neighbours_A": {"Ir": [2.42, 2.48, 2.49, 2.87, 2.87, 2.88, 2.88], "Ru": [2.52]}, "next_atom_beyond_those_A": 3.49, "Voronoi_volume_A3": 17.5, "Bader_charge_e": 0.04}, "top_over_its_two_ends_eV": {"r²SCAN": [2.25, 2.25]}, "top_over_the_lowest_form_eV": {"r²SCAN": 2.4}}], "lowest_route_along_[1-10]": {"hops_in_a_repeat": 4, "repeat_A": {"[1-10]": 2.72, "[11-2]": 0.0}, "highest_hop": 2, "migration_barrier_eV": {"r²SCAN": 2.4, "PBEsol": 2.53, "RPBE": 2.26}}, "lowest_route_along_[11-2]": {"hops_in_a_repeat": 4, "repeat_A": {"[1-10]": 1.36, "[11-2]": 2.35}, "highest_hop": 2, "migration_barrier_eV": {"r²SCAN": 2.4, "PBEsol": 2.53, "RPBE": 2.26}}}, {"defect": "Ru as an interstitial, or on a site beside an interstitial Ir atom", "not_calculated": "The learned potential put this defect's forms, and any routes that it found, over 1 eV above another's."}], "result": {"in the perfect crystal": {"carried_in_r²SCAN_by": "Ru in place of Ir, with one Ir vacancy", "activation_energy_eV": {"r²SCAN": 4.42, "PBEsol": 4.9, "RPBE": 4.26}}, "along [1-10]": {"carried_in_r²SCAN_by": "Ru in place of Ir, with one Ir vacancy", "activation_energy_eV": {"r²SCAN": 3.73, "PBEsol": 4.11, "RPBE": 3.54}}, "along [11-2]": {"carried_in_r²SCAN_by": "Ru in place of Ir, with one Ir vacancy", "activation_energy_eV": {"r²SCAN": 3.73, "PBEsol": 4.11, "RPBE": 3.54}}, "segregation_energy_eV_negative_if_bound": {"r²SCAN": -0.03, "PBEsol": -0.04, "RPBE": -0.03}, "easiest_top_over_the_lowest_state_in_the_perfect_crystal_eV": {"r²SCAN": 3.69, "PBEsol": 4.07, "RPBE": 3.5}, "easiest_direction_less_the_perfect_crystal_eV": {"r²SCAN": -0.69, "PBEsol": -0.79, "RPBE": -0.72}, "agreement": "The methods agree on the sign. In r²SCAN, PBEsol and RPBE the activation energy is lower along the boundary. They span 0.10 eV, or 13% of the largest.", "with_the_segregation_energy_counted": {"about": "That difference plus the segregation energy is the change in the activation energy of the flux of Ru, while it's dilute and in equilibrium with the perfect crystal. A strongly bound one soon fills its sites, and then gains less.", "easiest_direction_less_the_perfect_crystal_eV": {"r²SCAN": -0.73, "PBEsol": -0.83, "RPBE": -0.75}, "agreement": "The methods agree on the sign. In r²SCAN, PBEsol and RPBE that flux has a lower activation energy along the boundary. They span 0.10 eV, or 12% of the largest."}, "log10_rates": {"about": "The common logarithm of (kT/h) exp(−E/kT), per second, with that activation energy as E. The prefactor is assumed, and entropies and correlation are left out, so it may be off by a few powers of ten.", "at_100_C": {"easiest direction": {"r²SCAN": -37.5, "PBEsol": -42.6, "RPBE": -34.9, "spread": 7.7}, "perfect crystal": {"r²SCAN": -46.8, "PBEsol": -53.3, "RPBE": -44.6, "spread": 8.7}}, "at_400_C": {"easiest direction": {"r²SCAN": -14.8, "PBEsol": -17.6, "RPBE": -13.4, "spread": 4.2}, "perfect crystal": {"r²SCAN": -19.9, "PBEsol": -23.5, "RPBE": -18.7, "spread": 4.8}}}}, "structures": {"of": "Ru in place of Ir, with one Ir vacancy, at the boundary, relaxed in r²SCAN", "cell_A": [[8.1564, -4.7091, 0.0], [8.1564, 4.7091, 0.0], [0.0, 0.0, 26.646]], "boundary_at_z_A": 13.32, "symbols": "Ir Ir Ir Ir Ir Ir Ir Ir Ir Ir Ir Ir Ir Ir Ir Ir Ir Ir Ir Ir Ir Ir Ir Ir Ir Ir Ir Ir Ir Ir Ir Ir Ir Ir Ir Ir Ir Ir Ir Ir Ir Ir Ir Ir Ir Ir Ir Ir Ir Ir Ir Ir Ir Ir Ir Ir Ir Ir Ir Ir Ir Ir Ir Ir Ir Ir Ir Ir Ir Ir Ir Ir Ir Ir Ir Ir Ir Ir Ir Ir Ir Ir Ir Ir Ir Ir Ir Ir Ir Ir Ir Ir Ir Ir Ir Ir Ir Ir Ir Ir Ir Ir Ir Ir Ir Ir Ir Ir Ir Ir Ir Ir Ir Ir Ir Ir Ir Ir Ir Ir Ir Ir Ir Ir Ir Ir Ir Ir Ir Ir Ir Ir Ir Ir Ir Ir Ir Ir Ir Ir Ir Ir Ru", "lowest_form_A": [[0.68, 1.18, 0.0], [3.4, 1.18, 0.0], [4.76, 3.53, 0.0], [4.76, -1.18, 0.0], [6.12, 1.18, 0.0], [7.48, 3.53, 0.0], [7.48, -1.18, 0.0], [8.84, 1.18, 0.0], [10.2, 3.53, 0.0], [10.2, -1.18, 0.0], [11.56, 1.18, 0.0], [14.27, 1.18, 0.0], [2.04, 0.39, 2.24], [2.04, 1.96, 4.45], [0.68, 1.18, 6.67], [2.04, 0.4, 8.9], [2.04, 1.96, 11.12], [2.04, 1.96, 15.52], [2.04, 0.4, 17.74], [0.68, 1.18, 19.97], [2.04, 1.96, 22.2], [2.04, 0.39, 24.41], [4.76, 0.39, 2.23], [4.76, 1.96, 4.44], [3.4, 1.18, 6.67], [4.76, 0.39, 8.9], [4.78, 1.95, 11.14], [3.43, 1.17, 13.32], [4.78, 1.95, 15.51], [4.76, 0.39, 17.75], [3.4, 1.18, 19.98], [4.76, 1.96, 22.2], [4.76, 0.39, 24.41], [6.12, 2.75, 2.23], [6.12, 4.32, 4.45], [4.76, 3.53, 6.67], [6.12, 2.74, 8.9], [6.12, 4.29, 11.12], [4.78, 3.51, 13.32], [6.12, 4.29, 15.53], [6.12, 2.74, 17.75], [4.76, 3.53, 19.98], [6.12, 4.32, 22.2], [6.12, 2.75, 24.41], [6.12, -1.96, 2.24], [6.12, -0.39, 4.44], [4.76, -1.18, 6.67], [6.12, -1.96, 8.9], [6.12, -0.37, 11.14], [4.77, -1.15, 13.32], [6.12, -0.37, 15.51], [6.12, -1.96, 17.75], [4.76, -1.18, 19.98], [6.12, -0.39, 22.2], [6.12, -1.96, 24.41], [7.48, 0.39, 2.23], [7.48, 1.96, 4.44], [6.12, 1.18, 6.68], [7.48, 0.39, 8.9], [7.46, 1.95, 11.14], [7.46, 1.95, 15.51], [7.47, 0.39, 17.74], [6.12, 1.18, 19.97], [7.48, 1.96, 22.2], [7.48, 0.39, 24.41], [8.84, 2.75, 2.24], [8.84, 4.32, 4.45], [7.48, 3.53, 6.67], [8.84, 2.74, 8.9], [8.84, 4.32, 11.12], [7.46, 3.51, 13.32], [8.84, 4.32, 15.52], [8.84, 2.74, 17.75], [7.48, 3.53, 19.98], [8.84, 4.32, 22.2], [8.84, 2.75, 24.41], [8.84, -1.96, 2.24], [8.84, -0.39, 4.45], [7.48, -1.18, 6.67], [8.83, -1.96, 8.9], [8.82, -0.38, 11.12], [7.47, -1.15, 13.32], [8.82, -0.38, 15.53], [8.83, -1.96, 17.74], [7.48, -1.18, 19.98], [8.84, -0.39, 22.2], [8.84, -1.96, 24.41], [10.2, 0.39, 2.24], [10.2, 1.96, 4.45], [8.84, 1.18, 6.67], [10.19, 0.39, 8.9], [10.19, 1.97, 11.11], [8.81, 1.17, 13.32], [10.19, 1.97, 15.54], [10.19, 0.4, 17.74], [8.84, 1.18, 19.98], [10.2, 1.96, 22.2], [10.2, 0.39, 24.41], [11.56, 2.75, 2.24], [11.55, 4.32, 4.45], [10.19, 3.53, 6.68], [11.56, 2.75, 8.9], [11.58, 4.33, 11.12], [10.2, 3.54, 13.32], [11.58, 4.33, 15.53], [11.56, 2.75, 17.74], [10.19, 3.53, 19.96], [11.56, 4.31, 22.2], [11.56, 2.75, 24.41], [11.56, -1.96, 2.23], [11.56, -0.39, 4.45], [10.2, -1.18, 6.68], [11.56, -1.96, 8.9], [11.55, -0.4, 11.11], [10.19, -1.18, 13.32], [11.55, -0.4, 15.54], [11.56, -1.96, 17.75], [10.2, -1.18, 19.96], [11.56, -0.39, 22.2], [11.56, -1.96, 24.41], [12.92, 0.39, 2.24], [12.92, 1.96, 4.45], [11.56, 1.18, 6.67], [12.91, 0.39, 8.9], [12.92, 1.96, 11.11], [11.56, 1.18, 13.32], [12.92, 1.96, 15.54], [12.91, 0.39, 17.74], [11.56, 1.18, 19.97], [12.92, 1.96, 22.2], [12.91, 0.39, 24.41], [15.63, 0.39, 2.24], [15.63, 1.96, 4.45], [14.28, 1.18, 6.68], [15.64, 0.39, 8.9], [15.64, 1.96, 11.12], [14.28, 1.17, 13.32], [15.64, 1.96, 15.52], [15.64, 0.39, 17.74], [14.28, 1.18, 19.96], [15.63, 1.96, 22.2], [15.63, 0.39, 24.41], [0.68, 1.18, 13.32]], "top_of_the_easiest_route_A": [[0.68, 1.18, 0.0], [3.4, 1.18, 0.0], [4.76, 3.53, 0.0], [4.76, -1.18, 0.0], [6.12, 1.18, 0.0], [7.48, 3.53, 0.0], [7.48, -1.18, 0.0], [8.84, 1.18, 0.0], [10.2, 3.53, 0.0], [10.2, -1.18, 0.0], [11.56, 1.18, 0.0], [14.27, 1.18, 0.0], [2.04, 0.39, 2.23], [2.04, 1.96, 4.44], [0.68, 1.18, 6.66], [2.04, 0.38, 8.88], [1.99, 1.93, 11.05], [1.99, 1.93, 15.6], [2.04, 0.38, 17.76], [0.68, 1.18, 19.99], [2.04, 1.96, 22.2], [2.04, 0.39, 24.41], [4.76, 0.39, 2.23], [4.76, 1.96, 4.44], [3.4, 1.18, 6.67], [4.76, 0.4, 8.91], [4.71, 1.96, 11.18], [4.71, 1.96, 15.46], [4.76, 0.4, 17.74], [3.4, 1.18, 19.98], [4.76, 1.96, 22.2], [4.76, 0.39, 24.41], [6.12, 2.75, 2.23], [6.12, 4.32, 4.45], [4.76, 3.53, 6.67], [6.11, 2.75, 8.91], [6.15, 4.33, 11.09], [4.96, 3.65, 13.32], [6.15, 4.33, 15.56], [6.11, 2.75, 17.74], [4.76, 3.53, 19.98], [6.12, 4.32, 22.2], [6.12, 2.75, 24.41], [6.12, -1.96, 2.24], [6.12, -0.39, 4.44], [4.76, -1.17, 6.67], [6.11, -1.96, 8.89], [6.1, -0.38, 11.12], [4.77, -1.15, 13.32], [6.1, -0.38, 15.53], [6.11, -1.96, 17.75], [4.76, -1.17, 19.97], [6.12, -0.39, 22.2], [6.12, -1.96, 24.41], [7.48, 0.39, 2.23], [7.48, 1.96, 4.45], [6.12, 1.17, 6.68], [7.48, 0.39, 8.9], [7.47, 1.96, 11.11], [6.12, 1.16, 13.32], [7.47, 1.96, 15.54], [7.47, 0.39, 17.75], [6.12, 1.17, 19.96], [7.48, 1.96, 22.2], [7.48, 0.39, 24.41], [8.84, 2.75, 2.23], [8.83, 4.32, 4.45], [7.47, 3.53, 6.68], [8.84, 2.74, 8.89], [8.86, 4.32, 11.12], [7.54, 3.56, 13.32], [8.86, 4.32, 15.53], [8.84, 2.74, 17.75], [7.47, 3.53, 19.97], [8.84, 4.31, 22.2], [8.84, 2.75, 24.41], [8.84, -1.96, 2.23], [8.84, -0.39, 4.44], [7.48, -1.18, 6.67], [8.83, -1.96, 8.88], [8.84, -0.4, 11.12], [7.51, -1.16, 13.32], [8.84, -0.4, 15.52], [8.83, -1.96, 17.76], [7.48, -1.18, 19.98], [8.84, -0.39, 22.2], [8.84, -1.96, 24.41], [10.2, 0.39, 2.23], [10.2, 1.96, 4.44], [8.84, 1.17, 6.67], [10.2, 0.39, 8.91], [10.2, 1.94, 11.12], [8.87, 1.17, 13.32], [10.2, 1.94, 15.53], [10.2, 0.39, 17.74], [8.84, 1.17, 19.97], [10.2, 1.96, 22.2], [10.2, 0.39, 24.41], [11.55, 2.75, 2.23], [11.56, 4.32, 4.44], [10.2, 3.53, 6.66], [11.56, 2.74, 8.9], [11.55, 4.32, 11.12], [10.23, 3.55, 13.32], [11.55, 4.32, 15.52], [11.56, 2.74, 17.75], [10.2, 3.53, 19.98], [11.56, 4.32, 22.2], [11.55, 2.75, 24.41], [11.55, -1.96, 2.23], [11.56, -0.39, 4.44], [10.2, -1.18, 6.67], [11.56, -1.96, 8.89], [11.53, -0.43, 11.18], [11.01, -2.26, 13.32], [11.53, -0.43, 15.47], [11.55, -1.96, 17.76], [10.2, -1.18, 19.98], [11.56, -0.39, 22.2], [11.55, -1.96, 24.42], [12.91, 0.39, 2.23], [12.91, 1.96, 4.45], [11.56, 1.18, 6.68], [12.92, 0.38, 8.9], [12.91, 1.95, 11.11], [11.54, 1.18, 13.32], [12.91, 1.95, 15.54], [12.92, 0.38, 17.74], [11.56, 1.18, 19.96], [12.91, 1.96, 22.2], [12.91, 0.39, 24.41], [15.63, 0.39, 2.24], [15.63, 1.96, 4.45], [14.27, 1.17, 6.68], [15.65, 0.4, 8.88], [15.65, 1.98, 11.12], [14.33, 1.21, 13.32], [15.65, 1.98, 15.53], [15.64, 0.4, 17.76], [14.27, 1.17, 19.97], [15.63, 1.96, 22.2], [15.63, 0.39, 24.41], [0.68, 1.18, 13.32]]}, "notes_on_the_results": {"doubts": ["For Ru in place of Ir, with one Ir vacancy, in the perfect crystal: the final single point at its highest point in any direction is magnetic, which lowers it by 0.11 eV in r²SCAN, and it wasn't relaxed in that state."]}, "run_times": ["search for forms and paths on the learned potential PET-MAD, 12 runs (107 to 144 atoms): 2 to 4,686 s each on 8 vCPUs (AMD EPYC, Intel Xeon).", "search for forms and paths on the learned potential PET-MAD, 2 runs (143 to 145 atoms): 337 to 5,218 s each on 16 vCPUs (AMD EPYC, Intel Xeon).", "force constants on the learned potential PET-MAD, from which DFT's optimiser starts, 8 runs (143 to 144 atoms): 43 to 130 s each on 8 vCPUs (AMD EPYC, Intel Xeon).", "r²SCAN relaxations of forms, paths and saddles in the DFT code, 8 runs (143 to 144 atoms): 14 to 57 s each on one H100.", "r²SCAN single point, with a search for lower electronic states, in the DFT code, 10 runs (107 to 144 atoms): 45 to 90 s each on one H100.", "PBEsol stresses of the perfect crystal, for its lattice, in the DFT code (1 atoms): 5 s on 16 vCPUs (AMD EPYC).", "PBEsol single point, with a search for lower electronic states, in the DFT code, 6 runs (143 to 144 atoms): 27 to 36 s each on one H100.", "RPBE stresses of the perfect crystal, for its lattice, in the DFT code (1 atoms): 5 s on 16 vCPUs (AMD EPYC).", "RPBE single point, with a search for lower electronic states, in the DFT code, 6 runs (143 to 144 atoms): 29 to 50 s each on one H100.", "r²SCAN single point, with a search for lower electronic states, in the DFT code, 2 runs (108 to 144 atoms): 49 to 61 s each on one H200.", "r²SCAN relaxations of forms, paths and saddles in the DFT code, 7 runs (107 to 108 atoms): 342 to 1,075 s each on 8 vCPUs (AMD EPYC 9755, Intel Xeon).", "r²SCAN single point, with a search for lower electronic states, in the DFT code (108 atoms): 365 s on 16 vCPUs (AMD EPYC).", "PBEsol single point, with a search for lower electronic states, in the DFT code, 5 runs (107 to 108 atoms): 206 to 505 s each on 8 vCPUs (AMD EPYC, AMD EPYC 9755).", "RPBE single point, with a search for lower electronic states, in the DFT code, 5 runs (107 to 108 atoms): 249 to 1,251 s each on 8 vCPUs (AMD EPYC, AMD EPYC 9755)."]}